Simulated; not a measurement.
{"reaction": "Si(CH3)3(NHSi(CH3)3) + HOSiH2OSiH2OH → Si(CH3)3(OSiH2OSiH2OH) + Si(CH3)3(NH2)", "site": "HOSiH2OSiH2OH stands for a pair of neighbouring silanols. The surface is silica.", "what": "Exchange. It was sought as a relay, in which the first OH binds to the molecule's centre and gives its H to the second OH, which gives its own to the ligand.", "about": "In area-selective deposition, unwanted growth often starts at a few sites or flaws of the surface that should stay bare. This is one first reaction at such a site, of a precursor, a fragment of one, an inhibitor, a co-reactant or a by-product. The second reactant is a small molecule that stands for one site of a surface, and its other groups only cap the bonds that would go on into the solid. It's free in the gas, so it lacks the solid's stiffness, crowding and neighbouring sites, and a cap that bends round and binds can set a value or a trend. Each molecule is taken as a monomer, though some dimerise, as many of Al's do. The entropies and rates are those of two free molecules, so they don't give a chance of sticking to a surface. The reaction was listed by rule, so the same pair may react faster in another way, and its molecules may never have been made. A complex may be held by a cap, and needn't be the lowest. Formulas show which atoms were joined at the start, and no multiple bonds.", "method": {"program": "PySCF 2.15.1, in Gaussian basis sets with density fitting. Elements beyond Kr have scalar-relativistic core potentials, and lighter ones no relativity.", "search": "The learned potential OrbMol-v2 searched each molecule's shapes, conformers and spins. It sought the path from random guesses with the bonds half made, and by drawing the free molecules together, and followed each saddle down on both sides. Isomers of one complex are taken to interconvert freely.", "structures": "The lowest few forms of each molecule and the lowest path's saddles were relaxed in ωB97X-D3(BJ), in def2-TZVP with def2-SVP on C and H. So were that path's intermediates, and the reactants' complex and the deepest one where the potential binds them by over 34 kJ/mol, in one whole spin. That functional also gave the harmonic vibrations (by finite differences), the dipoles, the Mayer bond orders and the Hirshfeld charges, whose free atoms are spherical, spin-restricted Hartree–Fock ones.", "energies": "Single points on those structures in def2-TZVPD, with no counterpoise correction. ωB97M-V is the main method, and each molecule has the spin that is lowest in it. Open shells are unrestricted, and so is a singlet saddle, pair's complex or molecule with a partly filled d shell, where ωB97X-D3(BJ) finds that lower. Those states were tested for stability only in that functional, from which the others start. The d⁰ molecules of Cr, Ru and Os were tested too, unless a doubt says otherwise, but are taken as open shells only where all four functionals prefer that by 8 kJ/mol or more, since exact exchange favours it. Other singlet molecules are restricted and untested. r²SCAN has no exact exchange, and usually puts barriers too low. Spin–orbit coupling is left out, but for the levels of free O, OH and halogen atoms, which are from separate first-order PBE0 runs in our DFT code.", "thermal_terms": "Ideal gases at 1 bar, of rigid rotors with unscaled harmonic vibrations, each in one conformer. The entropy of modes under about 100 cm⁻¹ is damped by Grimme's formula. All the methods share these terms.", "rates": "Transition-state theory from the free reactants over each saddle, with Eckart's tunnelling. That is in series with their meeting, as hard spheres 5 Å across, and with the products' parting, by detailed balance with such a meeting (or for a single product, with its falling apart at kT/h). They're forward rates, in the limit of high pressure, with any complex in a steady state. An error of 10 kJ/mol changes one eightfold at 300 °C. The shared entropies' error can be tenfold too, and isn't in the spread."}, "known_errors": ["Against measurements on small molecules, ωB97M-V missed three of our five marks. Its reaction enthalpies are off by 7 kJ/mol on average (8%) in 27 cases with no transition metal, which passed, and by 20 (24%) in 14 with one, which missed. Its 16 rates of abstraction are off threefold on average, which passed. Its 12 other rates are off twentyfold, and their changes between like cases by 106%, which missed. The worst are its only two of transition metals: Ti(NMe2)4 with NH3 is ten million times too slow, for no known reason, and Fe(CO)4 with H2, which changes spin, 20,000 times too fast. Its 20 activation energies are off by 7 kJ/mol (42%), which missed. In that order CCSD(T), which lacks that Ti case, is off by 6%, 16%, elevenfold, eightfold and 21%. Four more cases have no calculated rate. Nearly all the rates are of silanes and germanes, and none is of Mo, W, Ru, Rh or Ir, nor of an exchange between centres, a silylation, an addition to an oxo or a transfer of O.", "In 47 random cases with a rate, most of them small, a separate search from other random starts gave one over ten times higher in 1 (2%), by 300,000 times, and over ten times lower in 2.", "DFT refines only the potential's lowest saddle for a stage, unless that fails. ", "No site's model was checked against a measurement on a surface. So a small difference between two sites may be chance."], "molecules": {"Si(CH3)3(NHSi(CH3)3)": {"spin": "singlet", "reacting_bonds": ["Si–N 1.73 Å, order 1.08"], "charges_e": ["Si +0.42"], "dipole_D": 0.46, "symmetry_number": 2}, "HOSiH2OSiH2OH": {"spin": "singlet", "reacting_bonds": ["H–O 0.97 Å, order 0.93", "H–O 0.96 Å, order 0.94"], "dipole_D": 2.44, "symmetry_number": 1}, "Si(CH3)3(OSiH2OSiH2OH)": {"spin": "singlet", "reacting_bonds": ["Si–O 1.66 Å, order 1.02", "H–O 0.96 Å, order 0.93"], "charges_e": ["Si +0.45"], "dipole_D": 2.82, "symmetry_number": 1}, "Si(CH3)3(NH2)": {"spin": "singlet", "reacting_bonds": ["H–N 1.01 Å, order 0.95"], "dipole_D": 0.75, "symmetry_number": 1}}, "reaction_enthalpy_at_298_K_kJ_mol": {"ωB97M-V": -56.6, "PW6B95-D3(BJ)": -58.9, "PBE0-D3(BJ)": -54.6, "r²SCAN-D4": -59.0, "range": "4.4 kJ/mol, 8% of their mean size", "signs": "agree"}, "of_which_zero_point_kJ_mol": 1.3, "reaction_entropy_at_298_K_J_mol_K": 0.6, "ωB97M-V_reaction_free_energy_at_1_bar_kJ_mol": {"100 °C": -56.8, "200 °C": -56.8, "300 °C": -56.8, "400 °C": -56.7}, "paths": [{"whole_spin": "singlet", "tries": 200, "path": "The lowest found. A lower one may exist.", "stages": [{"imaginary_mode_cm-1": "73i", "enthalpy_over_the_free_reactants_at_298_K_kJ_mol": {"ωB97M-V": 58.2, "PW6B95-D3(BJ)": 56.5, "PBE0-D3(BJ)": 50.4, "r²SCAN-D4": 49.1, "range": "9.1 kJ/mol, 17% of their mean size", "signs": "agree"}, "of_which_zero_point_kJ_mol": 11.4, "entropy_at_298_K_J_mol_K": -238.1, "parting": ["Si–N 1.86 Å, order 0.78", "H–O 1.43 Å, order 0.27", "H–O 1.76 Å, order 0.21"], "forming": ["Si–O 2.65 Å, order 0.10", "H–N 1.04 Å, order 0.83", "H–O 1.07 Å, order 0.69"], "charge_on_the_first_reactants_atoms_e": 0.48, "structure_Å": "C 0.00 0.00 0.00; H 0.46 -0.28 0.96; H -1.08 -0.16 0.11; H 0.20 1.06 -0.19; Si 0.74 -1.11 -1.29; C 2.58 -1.17 -1.51; H 3.00 -2.07 -1.02; H 3.05 -0.27 -1.10; H 2.84 -1.21 -2.58; C 0.22 -2.86 -0.81; H 0.58 -3.61 -1.54; H 0.68 -3.11 0.16; H -0.87 -2.99 -0.70; N -0.12 -1.03 -2.95; H -0.06 -1.97 -3.33; Si -1.86 -0.49 -3.15; C -2.00 1.30 -2.73; H -1.63 1.53 -1.72; H -3.06 1.59 -2.79; H -1.44 1.93 -3.44; C -2.22 -0.83 -4.94; H -1.53 -0.27 -5.58; H -2.13 -1.90 -5.18; H -3.25 -0.51 -5.18; C -2.91 -1.56 -2.05; H -3.97 -1.32 -2.24; H -2.72 -1.40 -0.98; H -2.77 -2.63 -2.26; O 1.41 1.25 -2.31; H 1.58 0.81 -3.66; Si 1.24 2.82 -2.51; H 2.49 3.60 -2.26; H 0.16 3.42 -1.68; O 0.82 3.11 -4.11; Si 0.94 2.03 -5.33; H -0.38 1.90 -6.00; H 1.94 2.49 -6.33; O 1.38 0.58 -4.68; H 0.42 -0.44 -3.61"}], "lowest_complexes_found": [{"what": "the products' complex", "enthalpy_over_the_free_reactants_at_298_K_kJ_mol": {"ωB97M-V": -101.6, "PW6B95-D3(BJ)": -101.0, "PBE0-D3(BJ)": -106.2, "r²SCAN-D4": -108.1, "range": "7.1 kJ/mol, 7% of their mean size", "signs": "agree"}, "entropy_at_298_K_J_mol_K": -191.0, "parting": ["Si–N 4.07 Å, order 0.00", "H–O 3.39 Å, order 0.00", "H–O 3.33 Å, order 0.00"], "forming": ["Si–O 1.67 Å, order 1.01", "H–N 1.01 Å, order 0.94", "H–O 0.99 Å, order 0.85"], "charge_on_the_first_reactants_atoms_e": 0.2}, {"what": "the reactants' complex", "enthalpy_over_the_free_reactants_at_298_K_kJ_mol": {"ωB97M-V": -45.3, "PW6B95-D3(BJ)": -45.0, "PBE0-D3(BJ)": -51.1, "r²SCAN-D4": -48.4, "range": "6.1 kJ/mol, 13% of their mean size", "signs": "agree"}, "entropy_at_298_K_J_mol_K": -199.4, "parting": ["Si–N 1.75 Å, order 0.99", "H–O 0.96 Å, order 0.91", "H–O 0.99 Å, order 0.85"], "forming": ["Si–O 3.99 Å, order 0.00", "H–N 1.86 Å, order 0.11", "H–O 2.71 Å, order 0.00"], "charge_on_the_first_reactants_atoms_e": 0.09}]}], "rates": {"°C": [100, 200, 300, 400], "log10_rate_constant_cm3_per_molecule_and_s": {"ωB97M-V": [-27.0, -25.2, -24.0, -23.1], "PW6B95-D3(BJ)": [-26.8, -25.0, -23.8, -23.0], "PBE0-D3(BJ)": [-25.9, -24.3, -23.3, -22.5], "r²SCAN-D4": [-25.8, -24.2, -23.2, -22.4], "range": [1.2, 1.0, 0.8, 0.7]}, "ωB97M-V_log10_chance_per_collision": [-17.5, -15.7, -14.5, -13.7], "ωB97M-V_limited_at_300_°C_by": "a saddle", "ωB97M-V_tunnelling_factor_at_the_highest_saddle": [1.0, 1.0, 1.0, 1.0]}, "doubts": ["Only paths on which the neighbouring OH passes the proton on were sought here, and the direct one may be lower.", "Some of these results are doubtful; see the notes after them."], "notes_on_the_results": {"doubts": ["On the potential the singlet saddle's descent towards the products stops in a strained form, about 74 kJ/mol over them. The way between the two wasn't sought, so the barrier may be higher."]}, "run_times": ["search over shapes, conformers and spins, with the learned potential OrbMol-v2 (28 atoms): 100 s on 16 vCPUs (AMD EPYC).", "ωB97X-D3(BJ) relaxations and vibrations, and single points in four functionals, in PySCF, 3 runs (11 to 28 atoms): 267 to 2,268 s each on 8 vCPUs (AMD EPYC, Intel Xeon).", "search over shapes, conformers and spins, with the learned potential OrbMol-v2, 3 runs (11 to 23 atoms): 22 to 169 s each on 4 vCPUs (AMD EPYC, Intel Xeon).", "ωB97X-D3(BJ) relaxations and vibrations, and single points in four functionals, in PySCF (23 atoms): 1,354 s on 16 vCPUs (AMD EPYC).", "search for a reaction's path, with the learned potential OrbMol-v2, 2 runs (39 atoms): 2,541 to 4,241 s each on 16 vCPUs (AMD EPYC).", "ωB97X-D3(BJ) saddle search and vibrations, and single points in four functionals, in PySCF (39 atoms): 5,391 s on 32 vCPUs (Intel Xeon).", "ωB97X-D3(BJ) relaxation of a complex, its vibrations, and single points in four functionals, in PySCF, 2 runs (39 atoms): 4,170 to 5,171 s each on 32 vCPUs (AMD EPYC, Intel Xeon)."]}